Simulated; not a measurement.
{"material": "Pm-3m TiRu(111) on P-3c1 Mg₄Nb₂O₉(0001)", "family": "metals on semiconductors and insulators", "design": {"substrate": "Mg4Nb2O9", "film": "TiRu", "fit": 1}, "method": "One abrupt interface between two stoichiometric slabs in vacuum, at 0 K, with the film strained to the substrate. Indices are on the axes of each space group's standard setting. Each crystal was relaxed beforehand in r²SCAN+rVV10 in VASP. The learned potential PET-MAD ranked its faces and endings, and with D3 chose the arrangement, and but for magnetic metals and some other magnets set the film's thinning and inner displacements and each slab's far face, which DFT holds as they are. r²SCAN+rVV10 in our DFT code (PAW, 480 eV, dipole correction) relaxed up to 6 Å on each side of the interface, and the same atoms of each slab alone, for up to three pairs of endings. The values are those of the pair with the highest work of separation less the cost of its two cuts, which is the potential's less what the bare slabs gain in DFT. Band edges are those of the unstrained bulk crystals in HSE06, plus any spin–orbit shift from r²SCAN in VASP, lined up by the atoms' potentials in each slab's middle, and followed to the interface along any field there.", "check_against_measurements": {"summary": "The barriers were compared with published measurements on 249 pairs, whatever face was measured and with a pair's two barriers related by its measured gap, and were 0.45 eV off for electrons and 0.53 for holes (root mean square), with the largest misses on wide gaps. Their differences between two substrates under one metal beat predicting none, though for electrons only narrowly without the gaps of over 5 eV, but those between two metals on one substrate didn't: they were 0.44 eV off against 0.38, though 70% of those measured at 0.2 eV or more had the right sign. The works were compared with those of 62 pairs, mostly from liquid drops on ceramics or glass and then raised by 28% (the median by which the solid metals' calculated surface energies exceed their liquids' measured surface tensions), and were 0.76 J/m² too high on average, most of all on nitrides, SiC and diamond, and their differences were worse than predicting none (1.04 against 0.54 J/m²). The dipole is unchecked. Where two metals' barriers were calculated to differ by 0.65 eV or more, the measured difference was typically a third of that, so a ranking of metals is the calculation's, and may not hold in real contacts. The 25 electron barriers that were calculated at 0.6 eV or less, with 1.5 eV or more for holes, were 0.5 eV too low on average. About a fifth of the library was added after this comparison: most of its magnets, ordered alloys and semimetals, every crystal of over 24 atoms, and those with Pr, Nd or a noble gas. Eleven electron barriers with those metals, seven of them Cr's, were then 0.77 eV off, or 0.43 without Cr on BN, which was 2.2 eV too low. Three more were stopped unfinished.", "properties": {"electron barrier": {"bar": "missed, with an error in a change of substrate of 0.63 eV, against a bar of 0.40 and 1.31 for predicting no change", "least_change_taken_as_resolved": "0.65 eV"}, "hole barrier": {"bar": "missed, with an error in a change of substrate of 0.80 eV, against a bar of 0.40 and 1.71 for predicting no change", "least_change_taken_as_resolved": "0.8 eV"}}, "failed": {"a barrier's change between two metals on one substrate": "an error of 0.44 eV, against a bar of 0.40 and 0.38 for predicting no change", "work of separation": "an error in a change of 1.04 J/m², against a bar of 0.45 and 0.54 for predicting no change"}}, "known_limit": "Against measurements of liquid metals on crystals with a gap, this method's works of separation did worse than predicting no change. They are those of ideal, clean faces, and can be many times the measured ones, above all on diamond, SiC and nitrides.", "warnings": ["Only those faces of Mg₄Nb₂O₉ that have small cells were tried, so it may have one of lower energy.", "Nothing tests how far the two crystals would react in time, or whether this interface could be grown. Other faces, endings or oxygen contents can give very different values."], "caution": "Some of these results are doubtful; see the notes after them.", "substrate": {"formula": "Mg4Nb2O9", "space_group": "P-3c1", "lattice_lengths_A": [5.138, 5.138, 13.939], "face": "(0001)", "cells_in_the_ending": 1, "outer_planes_before_relaxing": "Mg, O₃ at 0.9 Å, Nb at 1.7 Å, Mg at 2.4 Å", "on_the_relaxed_bare_face": "each element's outermost atom lies at a depth of 0.0 Å for Mg, 0.3 Å for O and 1.1 Å for Nb", "hse06_gap_eV": 5.25, "r2scan_rvv10_gap_without_spin_orbit_coupling_eV": 4.14, "spin_orbit_coupling_included": true, "bare_ionisation_energy_eV": 6.45, "bare_electron_affinity_eV": 1.21}, "film": {"formula": "TiRu", "space_group": "Pm-3m", "lattice_lengths_A": [3.064, 3.064, 3.064], "face": "(111)", "cells_in_the_ending": 1, "outer_planes_before_relaxing": "Ti, Ru at 0.9 Å, Ti at 1.8 Å, Ru at 2.7 Å", "on_the_relaxed_bare_face": "each element's outermost atom lies at a depth of 0.0 Å for Ti and 0.8 Å for Ru", "note": "The lattice lengths are the unstrained crystal's, and the bare levels the strained film's.", "bare_work_function_eV": 3.54}, "fit": "4 cells of TiRu(111) on 3 of Mg₄Nb₂O₉(0001), with [1-10] along [1-100], in 68.6 Å² and 191 atoms; the film is strained by +2.7% and +2.7% in the plane and −2.1% along its normal", "values": {"electron_barrier_eV": 1.05, "hole_barrier_eV": 4.19, "work_of_separation_J_per_m2": 1.66, "shortest_distance_across_A": 2.0, "interface_dipole_eV": 1.28}, "standard_errors": {}, "definitions": {"electron_barrier_eV": "The substrate's conduction edge less the Fermi level.", "hole_barrier_eV": "The Fermi level less the substrate's valence edge.", "work_of_separation_J_per_m2": "The energy to part the interface into two relaxed slabs, with the film still strained.", "shortest_distance_across_A": "The shortest distance between an atom of the substrate and one of the film.", "interface_dipole_eV": "How far joining raises the film's levels against the substrate's, from where a common vacuum level puts them."}, "search": ["the learned potential PET-MAD, with D3's dispersion, relaxed 32 placings of 2 pairs of endings, and has a work of separation of 1.89 J/m² for this one", "Mg₄Nb₂O₉ ends, before relaxing and in one cell of its face, in Mg, O₃ at 0.9 Å, Nb at 1.7 Å, Mg at 2.4 Å", "TiRu ends, before relaxing and in one cell of its face, in Ti, Ru at 0.9 Å, Ti at 1.8 Å, Ru at 2.7 Å"], "other_endings": ["in the same DFT with TiRu ending in Ru, Ti at 0.9 Å, Ru at 1.8 Å, Ti at 2.7 Å, which ranks 0.24 J/m² behind: electron barrier 1.08 eV, hole barrier 4.17 eV, dipole +2.00 eV and work of separation 1.39 J/m², with a bare work function of 4.29 eV for TiRu and Ti–O nearest across (its joined cell's furthest atom, of Mg, moved 1.84 Å; less sure, for a rearranged joined cell)"], "bonding": "shortest distance across 2.00 Å (Ti–O, the film's atom first); contacts within 1.17 times their covalent radii and 0.7 Å of both atoms' shortest: Ti–O 5.8 per nm² at 2.00–2.11 Å, Ru–Mg 5.8 per nm² at 2.64–3.20 Å, Ti–Mg 2.9 per nm² at 2.78–3.04 Å", "structure": {"cell_A": [[0.0, 8.899, 0.0], [-7.707, -4.449, 0.0], [0.0, 0.0, 46.08]], "symbols": "Mg O O O Nb Mg O O O Mg Nb O O O Mg Mg O O O Nb Mg O O O Mg Nb O O O Mg Mg O O O Nb Mg O O O Mg Nb O O O Mg Mg O O O Nb Mg O O O Mg Nb O O O Mg Mg O O O Nb Mg O O O Mg Nb O O O Mg Mg O O O Nb Mg O O O Mg Nb O O O Mg Mg O O O Nb Mg O O O Mg Nb O O O Mg Mg O O O Nb Mg O O O Mg Nb O O O Mg Mg O O O Nb Mg O O O Mg Nb O O O Mg Ru Ti Ru Ti Ru Ti Ru Ti Ru Ti Ru Ti Ru Ti Ru Ti Ru Ti Ru Ti Ru Ti Ru Ti Ru Ti Ru Ti Ru Ti Ru Ti Ru Ti Ru Ti Ru Ti Ru Ti Ru Ti Ru Ti Ru Ti Ru Ti Ru Ti Ru Ti Ru Ti Ru Ti", "substrate_atoms": 135, "positions_from_the_learned_potential_A": [[-5.14, 2.96, 7.01], [-0.95, 1.39, 7.36], [-3.46, 0.13, 7.36], [-3.3, 2.92, 7.36], [-5.14, -0.0, 8.18], [-2.57, 1.48, 8.75], [-6.95, 3.15, 9.68], [-4.39, 1.3, 9.68], [-1.51, -0.01, 9.68], [-5.14, 2.97, 10.54], [-5.14, -0.0, 11.18], [-3.54, 3.03, 12.0], [-5.99, 4.32, 12.0], [-5.88, 1.55, 12.0], [-2.57, 1.48, 12.95], [-5.14, 2.97, 13.4], [-4.17, 1.42, 14.35], [-1.72, 0.13, 14.35], [-1.82, 2.9, 14.35], [-5.14, -0.0, 15.15], [-2.57, 1.48, 15.84], [-5.88, 1.29, 16.66], [-3.31, 3.16, 16.66], [-3.65, -0.0, 16.66], [-5.14, 2.97, 17.48], [-5.14, -0.0, 18.17], [-6.74, 3.03, 18.97], [-4.28, 4.32, 18.97], [-4.39, 1.55, 18.97], [-2.57, 1.48, 19.91], [-5.14, 2.97, 20.37], [-0.97, 1.42, 21.32], [-3.42, 0.13, 21.32], [-3.32, 2.9, 21.32], [-5.15, -0.02, 22.06], [-2.55, 1.48, 22.78], [-6.99, 3.16, 23.65], [-4.36, 1.38, 23.66], [-1.52, 0.03, 23.77], [-5.16, 3.04, 24.56], [-5.11, 0.15, 25.02], [-3.57, 3.18, 26.15], [-5.99, 4.41, 25.83], [-6.02, 1.45, 25.91], [-2.61, 1.57, 26.83], [-0.0, 2.96, 7.01], [-3.52, 5.84, 7.36], [-6.03, 4.58, 7.36], [-5.87, -1.52, 7.36], [-0.0, 8.9, 8.18], [-5.14, 5.93, 8.75], [-1.81, 3.15, 9.68], [-6.96, -3.14, 9.68], [-4.07, 4.44, 9.68], [-0.0, 2.97, 10.54], [-7.71, 4.45, 11.18], [-6.11, -1.42, 12.0], [-0.85, 4.32, 12.0], [-0.75, 1.55, 12.0], [-5.14, -2.97, 12.95], [-0.0, 2.97, 13.4], [-6.74, -3.03, 14.35], [-4.28, 4.58, 14.35], [-4.39, -1.55, 14.35], [0.0, 0.0, 15.15], [-5.14, -2.97, 15.84], [-0.75, 1.29, 16.66], [-5.88, -1.29, 16.66], [-6.22, 4.45, 16.66], [-0.0, 2.97, 17.48], [0.0, 0.0, 18.17], [-1.6, 3.03, 18.97], [-6.85, -0.13, 18.97], [-6.96, -2.9, 18.97], [-5.14, -2.97, 19.91], [-0.0, 2.97, 20.37], [-3.54, 5.87, 21.32], [-5.99, 4.58, 21.32], [-5.88, -1.55, 21.32], [-7.68, 4.46, 22.13], [-5.12, 5.94, 22.84], [-1.84, 3.14, 23.66], [-6.99, -3.15, 23.63], [-4.05, 4.43, 23.62], [-7.69, -1.45, 24.42], [-0.02, 8.83, 25.19], [-6.13, -1.3, 25.79], [-0.83, 4.33, 25.82], [-0.68, 1.46, 26.25], [-5.17, -2.84, 26.48], [-2.57, 7.41, 7.01], [-6.09, 1.39, 7.36], [-0.89, 4.58, 7.36], [-0.73, 7.37, 7.36], [-2.57, 4.45, 8.18], [-0.0, 5.93, 8.75], [-4.38, -1.3, 9.68], [-1.83, 5.75, 9.68], [-6.64, -0.01, 9.68], [-2.57, -1.48, 10.54], [-2.57, 4.45, 11.18], [-0.97, 7.48, 12.0], [-3.42, -0.13, 12.0], [-3.32, 6.0, 12.0], [-7.71, 1.48, 12.95], [-2.57, 7.42, 13.4], [-1.6, 5.87, 14.35], [-6.85, 0.13, 14.35], [-6.96, 2.9, 14.35], [-2.57, 4.45, 15.15], [-7.71, 1.48, 15.84], [-3.31, 5.74, 16.66], [-0.75, 7.61, 16.66], [-1.08, 4.45, 16.66], [-2.57, 7.42, 17.48], [-2.57, 4.45, 18.17], [-4.17, -1.42, 18.97], [-1.72, -0.13, 18.97], [-1.82, 6.0, 18.97], [-7.71, 1.48, 19.91], [-2.57, 7.42, 20.37], [-6.11, 1.42, 21.32], [-0.85, 4.58, 21.32], [-0.75, 7.35, 21.32], [-2.58, 4.45, 22.11], [-0.01, 5.95, 22.78], [-4.35, -1.24, 23.61], [-1.82, 5.76, 23.61], [-6.61, 0.02, 23.54], [-2.57, 7.39, 24.56], [-2.51, 4.49, 25.12], [-0.88, 7.45, 26.11], [-3.6, -0.08, 26.24], [-3.33, 6.01, 25.83], [-7.04, -0.04, 27.08], [-1.6, 4.03, 39.07], [-4.17, 4.03, 38.44], [-2.88, 6.26, 37.56], [-1.6, 4.03, 36.8], [-4.17, 4.03, 35.87], [-2.89, 6.26, 35.04], [-1.6, 4.03, 34.14], [-4.17, 4.03, 33.28], [-2.89, 6.24, 32.4], [-1.6, 4.03, 31.51], [-4.17, 4.02, 30.69], [-2.93, 6.19, 29.79], [-1.6, 3.99, 29.05], [-4.13, 3.79, 28.1], [-1.6, -0.42, 39.07], [-4.17, -0.42, 38.44], [-2.88, 1.81, 37.56], [-1.6, -0.42, 36.8], [-4.17, -0.42, 35.87], [-2.89, 1.81, 35.04], [-1.6, -0.42, 34.14], [-4.17, -0.42, 33.28], [-2.88, 1.81, 32.42], [-1.6, -0.44, 31.6], [-4.18, -0.43, 30.73], [-2.87, 1.81, 29.82], [-1.62, -0.39, 29.14], [-4.08, -0.47, 28.22], [-5.45, 1.81, 39.07], [-0.32, 6.25, 38.44], [-6.74, 4.03, 37.56], [-5.46, 1.8, 36.8], [-0.32, 6.26, 35.87], [-6.74, 4.03, 35.04], [-5.45, 1.81, 34.14], [-0.32, 6.26, 33.28], [-6.73, 4.03, 32.41], [-5.45, 1.81, 31.53], [-0.33, 6.28, 30.68], [-6.69, 4.02, 29.82], [-5.43, 1.8, 29.05], [-0.62, 6.77, 27.98], [-5.45, -2.64, 39.07], [-0.32, 1.8, 38.44], [-6.74, -0.42, 37.56], [-5.46, -2.64, 36.8], [-0.32, 1.81, 35.87], [-6.74, -0.42, 35.04], [-5.45, -2.64, 34.14], [-0.32, 1.81, 33.28], [-6.74, -0.41, 32.42], [-5.46, -2.64, 31.58], [-0.3, 1.81, 30.74], [-6.74, -0.38, 29.83], [-5.46, -2.63, 29.08], [-0.2, 1.74, 28.23]], "relaxed_positions_A": [[-5.14, 2.96, 7.01], [-0.95, 1.39, 7.36], [-3.46, 0.13, 7.36], [-3.3, 2.92, 7.36], [-5.14, -0.0, 8.18], [-2.57, 1.48, 8.75], [-6.95, 3.15, 9.68], [-4.39, 1.3, 9.68], [-1.51, -0.01, 9.68], [-5.14, 2.97, 10.54], [-5.14, -0.0, 11.18], [-3.54, 3.03, 12.0], [-5.99, 4.32, 12.0], [-5.88, 1.55, 12.0], [-2.57, 1.48, 12.95], [-5.14, 2.97, 13.4], [-4.17, 1.42, 14.35], [-1.72, 0.13, 14.35], [-1.82, 2.9, 14.35], [-5.14, 0.0, 15.15], [-2.57, 1.48, 15.84], [-5.88, 1.29, 16.66], [-3.31, 3.16, 16.66], [-3.65, 0.0, 16.66], [-5.14, 2.97, 17.48], [-5.14, 0.0, 18.17], [-6.74, 3.03, 18.97], [-4.28, 4.32, 18.97], [-4.39, 1.55, 18.97], [-2.57, 1.48, 19.91], [-5.14, 2.97, 20.37], [-0.97, 1.42, 21.32], [-3.42, 0.13, 21.32], [-3.32, 2.9, 21.32], [-5.15, -0.02, 22.08], [-2.55, 1.48, 22.79], [-6.99, 3.16, 23.65], [-4.36, 1.38, 23.66], [-1.52, 0.02, 23.75], [-5.17, 3.04, 24.6], [-5.1, 0.15, 25.02], [-3.57, 3.17, 26.16], [-6.0, 4.41, 25.85], [-6.02, 1.46, 25.89], [-2.62, 1.55, 26.84], [-0.0, 2.96, 7.01], [-3.52, 5.84, 7.36], [-6.03, 4.58, 7.36], [-5.87, -1.52, 7.36], [-0.0, 8.9, 8.18], [-5.14, 5.93, 8.75], [-1.81, 3.15, 9.68], [-6.96, -3.14, 9.68], [-4.07, 4.44, 9.68], [-0.0, 2.97, 10.54], [-7.71, 4.45, 11.18], [-6.11, -1.42, 12.0], [-0.85, 4.32, 12.0], [-0.75, 1.55, 12.0], [-5.14, -2.97, 12.95], [0.0, 2.97, 13.4], [-6.74, -3.03, 14.35], [-4.28, 4.58, 14.35], [-4.39, -1.55, 14.35], [0.0, 0.0, 15.15], [-5.14, -2.97, 15.84], [-0.75, 1.29, 16.66], [-5.88, -1.29, 16.66], [-6.22, 4.45, 16.66], [0.0, 2.97, 17.48], [0.0, 0.0, 18.17], [-1.6, 3.03, 18.97], [-6.85, -0.13, 18.97], [-6.96, -2.9, 18.97], [-5.14, -2.97, 19.91], [0.0, 2.97, 20.37], [-3.54, 5.87, 21.32], [-5.99, 4.58, 21.32], [-5.88, -1.55, 21.32], [-7.68, 4.46, 22.15], [-5.12, 5.94, 22.85], [-1.84, 3.13, 23.66], [-6.99, -3.14, 23.63], [-4.06, 4.42, 23.62], [-7.69, -1.44, 24.45], [-0.03, 8.84, 25.2], [-6.13, -1.3, 25.78], [-0.84, 4.34, 25.85], [-0.69, 1.46, 26.24], [-5.18, -2.83, 26.49], [-2.57, 7.41, 7.01], [-6.09, 1.39, 7.36], [-0.89, 4.58, 7.36], [-0.73, 7.37, 7.36], [-2.57, 4.45, 8.18], [-0.0, 5.93, 8.75], [-4.38, -1.3, 9.68], [-1.83, 5.75, 9.68], [-6.64, -0.01, 9.68], [-2.57, -1.48, 10.54], [-2.57, 4.45, 11.18], [-0.97, 7.48, 12.0], [-3.42, -0.13, 12.0], [-3.32, 6.0, 12.0], [-7.71, 1.48, 12.95], [-2.57, 7.42, 13.4], [-1.6, 5.87, 14.35], [-6.85, 0.13, 14.35], [-6.96, 2.9, 14.35], [-2.57, 4.45, 15.15], [-7.71, 1.48, 15.84], [-3.31, 5.74, 16.66], [-0.75, 7.61, 16.66], [-1.08, 4.45, 16.66], [-2.57, 7.42, 17.48], [-2.57, 4.45, 18.17], [-4.17, -1.42, 18.97], [-1.72, -0.13, 18.97], [-1.82, 6.0, 18.97], [-7.71, 1.48, 19.91], [-2.57, 7.42, 20.37], [-6.11, 1.42, 21.32], [-0.85, 4.58, 21.32], [-0.75, 7.35, 21.32], [-2.58, 4.45, 22.13], [-0.01, 5.95, 22.8], [-4.33, -1.24, 23.6], [-1.83, 5.76, 23.61], [-6.61, 0.01, 23.53], [-2.56, 7.39, 24.59], [-2.52, 4.49, 25.13], [-0.92, 7.46, 26.11], [-3.61, -0.1, 26.25], [-3.35, 6.0, 25.82], [-7.03, -0.06, 27.09], [-1.59, 4.02, 39.07], [-4.17, 4.01, 38.45], [-2.88, 6.24, 37.56], [-1.6, 4.01, 36.8], [-4.16, 4.01, 35.88], [-2.88, 6.24, 35.05], [-1.6, 4.01, 34.15], [-4.16, 4.01, 33.29], [-2.89, 6.23, 32.43], [-1.6, 4.02, 31.54], [-4.18, 4.0, 30.7], [-2.92, 6.16, 29.78], [-1.6, 3.96, 29.06], [-4.15, 3.77, 28.1], [-1.59, -0.43, 39.07], [-4.17, -0.44, 38.45], [-2.88, 1.79, 37.56], [-1.6, -0.44, 36.8], [-4.16, -0.44, 35.88], [-2.88, 1.79, 35.05], [-1.6, -0.44, 34.15], [-4.16, -0.44, 33.29], [-2.88, 1.79, 32.44], [-1.59, -0.46, 31.61], [-4.17, -0.45, 30.74], [-2.86, 1.79, 29.86], [-1.61, -0.41, 29.16], [-4.06, -0.5, 28.23], [-5.45, 1.79, 39.07], [-0.31, 6.24, 38.45], [-6.73, 4.01, 37.56], [-5.45, 1.79, 36.8], [-0.31, 6.24, 35.88], [-6.74, 4.01, 35.05], [-5.45, 1.79, 34.15], [-0.31, 6.24, 33.29], [-6.73, 4.01, 32.44], [-5.46, 1.79, 31.55], [-0.33, 6.26, 30.69], [-6.69, 4.01, 29.84], [-5.43, 1.79, 29.06], [-0.59, 6.76, 27.96], [-5.45, -2.66, 39.07], [-0.31, 1.79, 38.45], [-6.73, -0.43, 37.56], [-5.45, -2.66, 36.8], [-0.31, 1.79, 35.88], [-6.74, -0.44, 35.05], [-5.45, -2.66, 34.15], [-0.31, 1.79, 33.29], [-6.74, -0.43, 32.44], [-5.45, -2.66, 31.6], [-0.29, 1.78, 30.75], [-6.75, -0.4, 29.83], [-5.46, -2.64, 29.11], [-0.21, 1.72, 28.24]], "largest_force_eV_per_A": 0.057}, "notes_on_the_results": {"warnings": ["The joined cell has rearranged, moving an atom of Mg in Mg₄Nb₂O₉ by 1.7 Å, and another search could end elsewhere."]}, "run_times": ["structure search with the learned potential PET-MAD and D3 (191 atoms): 438 s on 16 vCPUs (AMD EPYC).", "r²SCAN+rVV10 potentials and edges of a bulk crystal in our DFT code (30 atoms): 8 s on 16 vCPUs (AMD EPYC).", "HSE06 band edges of a bulk crystal in our DFT code (30 atoms): 11 s on 60 vCPUs (AMD EPYC).", "r²SCAN+rVV10 relaxation of a slab in our DFT code, 5 runs (56 to 191 atoms): 45 to 721 s each on 16 vCPUs (AMD EPYC, Intel Xeon).", "r²SCAN+rVV10 single point of a slab in our DFT code, 5 runs (56 to 191 atoms): 55 to 628 s each on 16 vCPUs (AMD EPYC, Intel Xeon)."]}